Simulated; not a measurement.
{"series": "Thermal ALD on Mo(321) from Mo(PhEt)2", "what_changes": "the co-reactant", "about": "These values are gathered from the members' own records, and the series may have further members that aren't given here. A pair of members is compared in the methods that have both. The methods disagree on it if two put it in opposite orders, each by more than any stated margin, and it's otherwise too close to tell if one is within that margin. Signs are counted likewise. A percentage is null where the mean size is within the margin. Agreement between methods doesn't show that they're right.", "quantities": [{"quantity": "the lowest temperature at which the film grows, limited or not, in K", "methods_and_checks": ["Our own mean-field simulations of thermal ALD on one face of the film, every 25 °C from 50 to 650 °C, with rate constants from plane-wave DFT: rev-vdW-DF2's structures and vibrations, and each functional's single points. The model has only the film's own surface and buries free carbon only where a quantity says so, so it can miss the decomposition that ends a real window. It assumes that by-products never return, so that an uphill cycle can run, that a dose of Si or B limits itself, and that just one layer of a compound film can react in a cycle, and mixes freely. It also assumes that H and a co-reactant's own species don't crowd the precursor's, though in DFT's layers they do. Many windows rest on that, so a note gives rev-vdW-DF2's value with shared crowding where it differs. Each cycle has its own list of steps, whose choice can change a carbon-bearing precursor's growth hundreds of times, and decide whether there is any. A full layer can jam, since a step's products need their whole size in it, which can give a false lack of growth. Growth can be very sensitive to those sizes: making one residue 7% smaller cut one cycle's a hundredfold, and giving fragments that differ only in H their own sizes, in place of one, moved some onsets by over 200 K, in several functionals alike. Growth counts as the film's where it's near its composition, the precursor doesn't go on depositing with its residues, and no one foreign solid stays favoured, with over one atom a nm² of its foreign elements on the face, through all the doses (in unlimited growth, the precursor's) of the last cycle, or of most of the last ones where they swing. One usually is after some dose, so a real film may be impure. Growth doesn't count as self-limited where a longer dose of the precursor, or of a co-reactant with Al or Zn, was found to raise the deposit steeply, to several layers. All four functionals put every checked deposition from a halide, a carbonyl or RuO4 too far uphill, by about half of its enthalpy's mean size, so a lack of growth, or etching, may be false even where they agree. This model missed our pass mark against published processes (70% of each outcome right, and temperatures within 50 K, better than guessing their median and 75% in order). So did an earlier version, whose cases guided its changes. It ran at its own doses, on flat faces, and is fitted to no case, but wasn't built blind to any. Growth counted, self-limited or not, at any temperature that the paper tried, unless one foreign solid stayed favoured. The figures are rev-vdW-DF2's. Its new cases are too few for a pass. Of 6 processes that grew the metal, it grew it in 3, but all of those are just old cases with one more dose. In 6 that grew an oxide or a nitride, it grew no metal, but nothing else either. For 7 precursors, its temperatures of decomposition were a mean 219 K from the published ones (42% of the absolute temperature; +162 K with its sign), or 120 K (23%; +40 K) if their carbon can become graphite, against 85 K for guessing their median. Many of the published ones are only upper bounds, and one is disputed. On the old cases, which are no test of the changes, it grew the metal in 19 of the 24 that did (RPBE in 4, and rev-vdW-DF2 in 2 if every adsorbate crowds every other), and wrongly in 3 of the 11 that didn't. It was off by 78 K (16%; +58 K) in 18 lowest reported temperatures of growth, against 47 K for guessing, and by 267 K (50%; +255 K) in 8 of decomposition, or 126 K (24%; +37 K) with graphite, against 86 K. Temperatures outside 50 to 650 °C count as those ends, and without graphite 9 of the 15 precursors didn't decompose below 650 °C. Most of the processes that grew the metal burn the ligands of Ru, Rh or Ir, and none confirms the model's growth from a chloride, or of a silicide or an aluminide. The model also missed our pass mark on published processes for Co, Cu, Ni, Pt, W and four nitrides, with no silicide or aluminide among them. They were listed beforehand, but the model was then changed after runs on closely related cycles, and a few weren't calculated. In rev-vdW-DF2 it grew the metal in 13 of 15 that did (7 if every adsorbate crowds every other, and 4 in RPBE), though two of those were only a Cu precursor's own decomposition. The count stayed at 13 until more of nitrogen's steps were added, which made it 14, but that came after these results had been seen, so the gain is no test. It grew the metal in just 2 of 12 more that had been set aside as poorer tests. It grew a conducting nitride in 2 of 10 that did, and only from 450 °C. Of 28 that gave an oxide, another nitride or nothing, it wrongly grew the conductor in 11 (4 with that crowding), and nothing in 14. With O₂ or O₃ as the only co-reactant, all 12 processes of Co, Cu, Ni and W really gave oxides, but it gave the metal in 7. It was off by a mean 122 K (23% of the absolute temperature; +89 K with its sign) in 11 lowest reported temperatures of growth, most of all on the nitrides, against 79 K for guessing their median. In 11 temperatures of decomposition, many only bounds and none on Cu or Ni, it was off by 264 K (51%; +264 K), or 135 K (26%; +84 K) with graphite, against 66 K. Those figures count as 650 °C the 2 that didn't grow below that, and the 7 that didn't decompose (1 with graphite)."], "members": [{"member": "CH3OH", "note": "None up to 923 K in rev-vdW-DF2, r²SCAN+rVV10, optB88-vdW and RPBE. The cycles already deposit from 898 K in rev-vdW-DF2 (solid MoC) and 898 K in optB88-vdW (solid MoC), and only the favouring of that solid keeps this from counting. How much of it would form wasn't calculated. In the model all sites are alike, and each fragment and top has the best place that was found, so on this face every site can act as the step's edge, and the terraces have no paths of their own. As the precursor lands, a ligand already lets go of much of its hold on the metal, so its binding includes that, and its first barriers aren't those of the whole molecule. Whether a search finds such a form is partly chance, and can make similar precursors' binding differ by over 2 eV. The precursor's carbon has no sink in the model's main runs, so any that stays shuts the face, and limits the growth by assumption. A lack of deposition by the precursor alone, or a window's upper end, is therefore no sign that it's stable. In the other limit, if its carbon can also become graphite with no barrier, which may be too easy, the precursor alone first goes on depositing at 175 °C in rev-vdW-DF2. Near or below the simulated amounts of C*, DFT's layers rebuild the face or react, so their saturation is unsure, and a real face may go on reacting."}, {"member": "H2", "note": "None up to 923 K in rev-vdW-DF2, r²SCAN+rVV10 and optB88-vdW. Perhaps lower in RPBE. The cycles already deposit from 873 K in rev-vdW-DF2 (solid MoC), 898 K in r²SCAN+rVV10 (solid MoC) and 898 K in optB88-vdW (solid MoC), and only the favouring of that solid keeps this from counting. How much of it would form wasn't calculated. In the model all sites are alike, and each fragment and top has the best place that was found, so on this face every site can act as the step's edge, and the terraces have no paths of their own. As the precursor lands, a ligand already lets go of much of its hold on the metal, so its binding includes that, and its first barriers aren't those of the whole molecule. Whether a search finds such a form is partly chance, and can make similar precursors' binding differ by over 2 eV. The precursor's carbon has no sink in the model's main runs, so any that stays shuts the face, and limits the growth by assumption. A lack of deposition by the precursor alone, or a window's upper end, is therefore no sign that it's stable. In the other limit, if its carbon can also become graphite with no barrier, which may be too easy, the precursor alone first goes on depositing at 175 °C in rev-vdW-DF2. Growth counts as self-limited at 525 °C in RPBE, though it's unlimited at a lower temperature. Only thresholds tell the two apart, so it may still rise in step with the dose. Near or below the simulated amounts of C*, DFT's layers rebuild the face or react, so their saturation is unsure, and a real face may go on reacting.", "RPBE": 323.0}, {"member": "H2O", "note": "Perhaps lower in RPBE. With shared crowding, none. The cycles already deposit from 498 K in rev-vdW-DF2 (solid MoO2), 523 K in r²SCAN+rVV10 (solid MoO2) and 498 K in optB88-vdW (solid MoO2), and only the favouring of that solid keeps this from counting. How much of it would form wasn't calculated. At 375 °C rev-vdW-DF2 favours solid MoC after Mo(PhEt)2, by 0.31 eV an atom; and MoO2 after H2O, by 0.38 eV an atom. The model keeps such atoms on top, for another dose to remove, so a real film may be less pure, or that solid. In the model all sites are alike, and each fragment and top has the best place that was found, so on this face every site can act as the step's edge, and the terraces have no paths of their own. As the precursor lands, a ligand already lets go of much of its hold on the metal, so its binding includes that, and its first barriers aren't those of the whole molecule. Whether a search finds such a form is partly chance, and can make similar precursors' binding differ by over 2 eV. The precursor's carbon has no sink in the model's main runs, so any that stays shuts the face, and limits the growth by assumption. A lack of deposition by the precursor alone, or a window's upper end, is therefore no sign that it's stable. In the other limit, if its carbon can also become graphite with no barrier, which may be too easy, the precursor alone first goes on depositing at 175 °C in rev-vdW-DF2. Growth counts as self-limited at 325 to 350 °C in RPBE, though it's unlimited at a lower temperature. Only thresholds tell the two apart, so it may still rise in step with the dose. Near or below the simulated amounts of C* and O*, DFT's layers rebuild the face or react, so their saturation is unsure, and a real face may go on reacting.", "r²SCAN+rVV10": 648.0, "RPBE": 323.0}, {"member": "HCOOH", "note": "None up to 923 K in optB88-vdW and RPBE. With shared crowding, none. The cycles already deposit from 498 K in r²SCAN+rVV10 (solid MoC), 898 K in optB88-vdW (solid MoC) and 323 K in RPBE (solid Mo2C), and only the favouring of that solid keeps this from counting. How much of it would form wasn't calculated. At 375 °C rev-vdW-DF2 favours solid MoC after Mo(PhEt)2, by 0.31 eV an atom; and MoO2 after HCOOH, by 0.59 eV an atom. The model keeps such atoms on top, for another dose to remove, so a real film may be less pure, or that solid. In the model all sites are alike, and each fragment and top has the best place that was found, so on this face every site can act as the step's edge, and the terraces have no paths of their own. As the precursor lands, a ligand already lets go of much of its hold on the metal, so its binding includes that, and its first barriers aren't those of the whole molecule. Whether a search finds such a form is partly chance, and can make similar precursors' binding differ by over 2 eV. The precursor's carbon has no sink in the model's main runs, so any that stays shuts the face, and limits the growth by assumption. A lack of deposition by the precursor alone, or a window's upper end, is therefore no sign that it's stable. In the other limit, if its carbon can also become graphite with no barrier, which may be too easy, the precursor alone first goes on depositing at 175 °C in rev-vdW-DF2. At 350 °C in optB88-vdW, where no growth is given, Mo starts to deposit within 200 more cycles, though perhaps not as the pure film. A functional was run so long at one temperature at most, so growth may start late at others too. Near or below the simulated amounts of C* and O*, DFT's layers rebuild the face or react, so their saturation is unsure, and a real face may go on reacting.", "r²SCAN+rVV10": 648.0}, {"member": "N2H4", "note": "None up to 923 K in rev-vdW-DF2, r²SCAN+rVV10 and optB88-vdW. Perhaps lower in RPBE. How much of it would form wasn't calculated. In the model all sites are alike, and each fragment and top has the best place that was found, so on this face every site can act as the step's edge, and the terraces have no paths of their own. As the precursor lands, a ligand already lets go of much of its hold on the metal, so its binding includes that, and its first barriers aren't those of the whole molecule. Whether a search finds such a form is partly chance, and can make similar precursors' binding differ by over 2 eV. The precursor's carbon has no sink in the model's main runs, so any that stays shuts the face, and limits the growth by assumption. A lack of deposition by the precursor alone, or a window's upper end, is therefore no sign that it's stable. In the other limit, if its carbon can also become graphite with no barrier, which may be too easy, the precursor alone first goes on depositing at 175 °C in rev-vdW-DF2. Near or below the simulated amounts of C* and N*, DFT's layers rebuild the face or react, so their saturation is unsure, and a real face may go on reacting.", "RPBE": 323.0}, {"member": "NH3", "note": "None up to 923 K in rev-vdW-DF2, r²SCAN+rVV10 and optB88-vdW. Perhaps lower in RPBE. The cycles already deposit from 823 K in rev-vdW-DF2 (solid MoC), 923 K in r²SCAN+rVV10 (solid MoC) and 898 K in optB88-vdW (solid MoC), and only the favouring of that solid keeps this from counting. How much of it would form wasn't calculated. In the model all sites are alike, and each fragment and top has the best place that was found, so on this face every site can act as the step's edge, and the terraces have no paths of their own. As the precursor lands, a ligand already lets go of much of its hold on the metal, so its binding includes that, and its first barriers aren't those of the whole molecule. Whether a search finds such a form is partly chance, and can make similar precursors' binding differ by over 2 eV. The precursor's carbon has no sink in the model's main runs, so any that stays shuts the face, and limits the growth by assumption. A lack of deposition by the precursor alone, or a window's upper end, is therefore no sign that it's stable. In the other limit, if its carbon can also become graphite with no barrier, which may be too easy, the precursor alone first goes on depositing at 175 °C in rev-vdW-DF2. Growth counts as self-limited at 525 °C in RPBE, though it's unlimited at a lower temperature. Only thresholds tell the two apart, so it may still rise in step with the dose. Near or below the simulated amounts of C* and N*, DFT's layers rebuild the face or react, so their saturation is unsure, and a real face may go on reacting.", "RPBE": 323.0}, {"member": "O2", "note": "None up to 923 K in optB88-vdW and RPBE. With shared crowding, none. How much of it would form wasn't calculated. At 375 °C rev-vdW-DF2 favours solid MoC after Mo(PhEt)2, by 0.30 eV an atom; and MoO2 after O2, by 1.53 eV an atom. The model keeps such atoms on top, for another dose to remove, so a real film may be less pure, or that solid. With O2 or O3 alone, all 12 checked published processes of Co, Cu, Ni and W gave oxides, which can't grow in these cycles, so the growth of metallic Mo is probably false. In the model all sites are alike, and each fragment and top has the best place that was found, so on this face every site can act as the step's edge, and the terraces have no paths of their own. As the precursor lands, a ligand already lets go of much of its hold on the metal, so its binding includes that, and its first barriers aren't those of the whole molecule. Whether a search finds such a form is partly chance, and can make similar precursors' binding differ by over 2 eV. The precursor's carbon has no sink in the model's main runs, so any that stays shuts the face, and limits the growth by assumption. A lack of deposition by the precursor alone, or a window's upper end, is therefore no sign that it's stable. In the other limit, if its carbon can also become graphite with no barrier, which may be too easy, the precursor alone first goes on depositing at 175 °C in rev-vdW-DF2. MoO3 leaves as fast as its vapour pressure in the model allows at 300 to 375 °C in RPBE. That rate is an upper bound, and the pressure can be several powers of ten off, so any etching, onset or end of growth there is unsure. Growth counts as self-limited at 500 to 525 °C in RPBE, though it's unlimited at a lower temperature. Only thresholds tell the two apart, so it may still rise in step with the dose. Up to 400 °C the film is etched as MoO3 in only some functionals (375 °C in RPBE), so that may be their error. At 375 °C that gas's vapour pressure is about 1e-15 Pa in rev-vdW-DF2, 1e-18 Pa in r²SCAN+rVV10, 1e-16 Pa in optB88-vdW and 1e-4 Pa in RPBE. Near or below the simulated amounts of C* and O*, DFT's layers rebuild the face or react, so their saturation is unsure, and a real face may go on reacting."}, {"member": "O2 and then H2", "note": "None up to 923 K in optB88-vdW and RPBE. With shared crowding, none. How much of it would form wasn't calculated. At 375 °C rev-vdW-DF2 favours solid MoC after Mo(PhEt)2, by 0.30 eV an atom; and MoO2 after O2, by 1.53 eV an atom; and MoO2 after H2, by 0.40 eV an atom. The model keeps such atoms on top, for another dose to remove, so a real film may be less pure, or that solid. In the model all sites are alike, and each fragment and top has the best place that was found, so on this face every site can act as the step's edge, and the terraces have no paths of their own. As the precursor lands, a ligand already lets go of much of its hold on the metal, so its binding includes that, and its first barriers aren't those of the whole molecule. Whether a search finds such a form is partly chance, and can make similar precursors' binding differ by over 2 eV. The precursor's carbon has no sink in the model's main runs, so any that stays shuts the face, and limits the growth by assumption. A lack of deposition by the precursor alone, or a window's upper end, is therefore no sign that it's stable. In the other limit, if its carbon can also become graphite with no barrier, which may be too easy, the precursor alone first goes on depositing at 175 °C in rev-vdW-DF2. MoO3 leaves as fast as its vapour pressure in the model allows at 300 to 375 °C in RPBE. That rate is an upper bound, and the pressure can be several powers of ten off, so any etching, onset or end of growth there is unsure. Near or below the simulated amounts of C* and O*, DFT's layers rebuild the face or react, so their saturation is unsure, and a real face may go on reacting."}, {"member": "O3", "note": "None up to 923 K in optB88-vdW and RPBE. With shared crowding, none. How much of it would form wasn't calculated. At 375 °C rev-vdW-DF2 favours solid MoC after Mo(PhEt)2, by 0.30 eV an atom; and MoO2 after O3, by 1.68 eV an atom. The model keeps such atoms on top, for another dose to remove, so a real film may be less pure, or that solid. With O2 or O3 alone, all 12 checked published processes of Co, Cu, Ni and W gave oxides, which can't grow in these cycles, so the growth of metallic Mo is probably false. In the model all sites are alike, and each fragment and top has the best place that was found, so on this face every site can act as the step's edge, and the terraces have no paths of their own. As the precursor lands, a ligand already lets go of much of its hold on the metal, so its binding includes that, and its first barriers aren't those of the whole molecule. Whether a search finds such a form is partly chance, and can make similar precursors' binding differ by over 2 eV. The precursor's carbon has no sink in the model's main runs, so any that stays shuts the face, and limits the growth by assumption. A lack of deposition by the precursor alone, or a window's upper end, is therefore no sign that it's stable. In the other limit, if its carbon can also become graphite with no barrier, which may be too easy, the precursor alone first goes on depositing at 175 °C in rev-vdW-DF2. MoO3 leaves as fast as its vapour pressure in the model allows at 300 to 375 °C in RPBE. That rate is an upper bound, and the pressure can be several powers of ten off, so any etching, onset or end of growth there is unsure. Growth counts as self-limited at 500 to 525 °C in RPBE, though it's unlimited at a lower temperature. Only thresholds tell the two apart, so it may still rise in step with the dose. Up to 400 °C the film is etched as MoO3 in only some functionals (375 °C in RPBE), so that may be their error. At 375 °C that gas's vapour pressure is about 1e-15 Pa in rev-vdW-DF2, 1e-18 Pa in r²SCAN+rVV10, 1e-16 Pa in optB88-vdW and 1e-4 Pa in RPBE. Near or below the simulated amounts of C* and O*, DFT's layers rebuild the face or react, so their saturation is unsure, and a real face may go on reacting."}, {"member": "O3 and then H2", "note": "None up to 923 K in optB88-vdW and RPBE. With shared crowding, none. How much of it would form wasn't calculated. At 375 °C rev-vdW-DF2 favours solid MoC after Mo(PhEt)2, by 0.30 eV an atom; and MoO2 after O3, by 1.68 eV an atom; and MoO2 after H2, by 0.40 eV an atom. The model keeps such atoms on top, for another dose to remove, so a real film may be less pure, or that solid. In the model all sites are alike, and each fragment and top has the best place that was found, so on this face every site can act as the step's edge, and the terraces have no paths of their own. As the precursor lands, a ligand already lets go of much of its hold on the metal, so its binding includes that, and its first barriers aren't those of the whole molecule. Whether a search finds such a form is partly chance, and can make similar precursors' binding differ by over 2 eV. The precursor's carbon has no sink in the model's main runs, so any that stays shuts the face, and limits the growth by assumption. A lack of deposition by the precursor alone, or a window's upper end, is therefore no sign that it's stable. In the other limit, if its carbon can also become graphite with no barrier, which may be too easy, the precursor alone first goes on depositing at 175 °C in rev-vdW-DF2. MoO3 leaves as fast as its vapour pressure in the model allows at 300 to 375 °C in RPBE. That rate is an upper bound, and the pressure can be several powers of ten off, so any etching, onset or end of growth there is unsure. Near or below the simulated amounts of C* and O*, DFT's layers rebuild the face or react, so their saturation is unsure, and a real face may go on reacting."}]}, {"quantity": "the width of the film's window of self-limited growth up to 400 °C, in K (25 for each temperature in it)", "methods_and_checks": ["Our own mean-field simulations of thermal ALD on one face of the film, every 25 °C from 50 to 650 °C, with rate constants from plane-wave DFT: rev-vdW-DF2's structures and vibrations, and each functional's single points. The model has only the film's own surface and buries free carbon only where a quantity says so, so it can miss the decomposition that ends a real window. It assumes that by-products never return, so that an uphill cycle can run, that a dose of Si or B limits itself, and that just one layer of a compound film can react in a cycle, and mixes freely. It also assumes that H and a co-reactant's own species don't crowd the precursor's, though in DFT's layers they do. Many windows rest on that, so a note gives rev-vdW-DF2's value with shared crowding where it differs. Each cycle has its own list of steps, whose choice can change a carbon-bearing precursor's growth hundreds of times, and decide whether there is any. A full layer can jam, since a step's products need their whole size in it, which can give a false lack of growth. Growth can be very sensitive to those sizes: making one residue 7% smaller cut one cycle's a hundredfold, and giving fragments that differ only in H their own sizes, in place of one, moved some onsets by over 200 K, in several functionals alike. Growth counts as the film's where it's near its composition, the precursor doesn't go on depositing with its residues, and no one foreign solid stays favoured, with over one atom a nm² of its foreign elements on the face, through all the doses (in unlimited growth, the precursor's) of the last cycle, or of most of the last ones where they swing. One usually is after some dose, so a real film may be impure. Growth doesn't count as self-limited where a longer dose of the precursor, or of a co-reactant with Al or Zn, was found to raise the deposit steeply, to several layers. All four functionals put every checked deposition from a halide, a carbonyl or RuO4 too far uphill, by about half of its enthalpy's mean size, so a lack of growth, or etching, may be false even where they agree. This model missed our pass mark against published processes (70% of each outcome right, and temperatures within 50 K, better than guessing their median and 75% in order). So did an earlier version, whose cases guided its changes. It ran at its own doses, on flat faces, and is fitted to no case, but wasn't built blind to any. Growth counted, self-limited or not, at any temperature that the paper tried, unless one foreign solid stayed favoured. The figures are rev-vdW-DF2's. Its new cases are too few for a pass. Of 6 processes that grew the metal, it grew it in 3, but all of those are just old cases with one more dose. In 6 that grew an oxide or a nitride, it grew no metal, but nothing else either. For 7 precursors, its temperatures of decomposition were a mean 219 K from the published ones (42% of the absolute temperature; +162 K with its sign), or 120 K (23%; +40 K) if their carbon can become graphite, against 85 K for guessing their median. Many of the published ones are only upper bounds, and one is disputed. On the old cases, which are no test of the changes, it grew the metal in 19 of the 24 that did (RPBE in 4, and rev-vdW-DF2 in 2 if every adsorbate crowds every other), and wrongly in 3 of the 11 that didn't. It was off by 78 K (16%; +58 K) in 18 lowest reported temperatures of growth, against 47 K for guessing, and by 267 K (50%; +255 K) in 8 of decomposition, or 126 K (24%; +37 K) with graphite, against 86 K. Temperatures outside 50 to 650 °C count as those ends, and without graphite 9 of the 15 precursors didn't decompose below 650 °C. Most of the processes that grew the metal burn the ligands of Ru, Rh or Ir, and none confirms the model's growth from a chloride, or of a silicide or an aluminide. The model also missed our pass mark on published processes for Co, Cu, Ni, Pt, W and four nitrides, with no silicide or aluminide among them. They were listed beforehand, but the model was then changed after runs on closely related cycles, and a few weren't calculated. In rev-vdW-DF2 it grew the metal in 13 of 15 that did (7 if every adsorbate crowds every other, and 4 in RPBE), though two of those were only a Cu precursor's own decomposition. The count stayed at 13 until more of nitrogen's steps were added, which made it 14, but that came after these results had been seen, so the gain is no test. It grew the metal in just 2 of 12 more that had been set aside as poorer tests. It grew a conducting nitride in 2 of 10 that did, and only from 450 °C. Of 28 that gave an oxide, another nitride or nothing, it wrongly grew the conductor in 11 (4 with that crowding), and nothing in 14. With O₂ or O₃ as the only co-reactant, all 12 processes of Co, Cu, Ni and W really gave oxides, but it gave the metal in 7. It was off by a mean 122 K (23% of the absolute temperature; +89 K with its sign) in 11 lowest reported temperatures of growth, most of all on the nitrides, against 79 K for guessing their median. In 11 temperatures of decomposition, many only bounds and none on Cu or Ni, it was off by 264 K (51%; +264 K), or 135 K (26%; +84 K) with graphite, against 66 K. Those figures count as 650 °C the 2 that didn't grow below that, and the 7 that didn't decompose (1 with graphite)."], "members": [{"member": "CH3OH", "note": "In the model all sites are alike, and each fragment and top has the best place that was found, so on this face every site can act as the step's edge, and the terraces have no paths of their own. As the precursor lands, a ligand already lets go of much of its hold on the metal, so its binding includes that, and its first barriers aren't those of the whole molecule. Whether a search finds such a form is partly chance, and can make similar precursors' binding differ by over 2 eV. The precursor's carbon has no sink in the model's main runs, so any that stays shuts the face, and limits the growth by assumption. A lack of deposition by the precursor alone, or a window's upper end, is therefore no sign that it's stable. In the other limit, if its carbon can also become graphite with no barrier, which may be too easy, the precursor alone first goes on depositing at 175 °C in rev-vdW-DF2. Near or below the simulated amounts of C*, DFT's layers rebuild the face or react, so their saturation is unsure, and a real face may go on reacting.", "rev-vdW-DF2": 0.0, "r²SCAN+rVV10": 0.0, "optB88-vdW": 0.0, "RPBE": 0.0}, {"member": "H2", "note": "In the model all sites are alike, and each fragment and top has the best place that was found, so on this face every site can act as the step's edge, and the terraces have no paths of their own. As the precursor lands, a ligand already lets go of much of its hold on the metal, so its binding includes that, and its first barriers aren't those of the whole molecule. Whether a search finds such a form is partly chance, and can make similar precursors' binding differ by over 2 eV. The precursor's carbon has no sink in the model's main runs, so any that stays shuts the face, and limits the growth by assumption. A lack of deposition by the precursor alone, or a window's upper end, is therefore no sign that it's stable. In the other limit, if its carbon can also become graphite with no barrier, which may be too easy, the precursor alone first goes on depositing at 175 °C in rev-vdW-DF2. Growth counts as self-limited at 525 °C in RPBE, though it's unlimited at a lower temperature. Only thresholds tell the two apart, so it may still rise in step with the dose. Near or below the simulated amounts of C*, DFT's layers rebuild the face or react, so their saturation is unsure, and a real face may go on reacting.", "rev-vdW-DF2": 0.0, "r²SCAN+rVV10": 0.0, "optB88-vdW": 0.0, "RPBE": 0.0}, {"member": "H2O", "note": "With shared crowding, 0 K. The precursor's own deposition leaves 0 K of rev-vdW-DF2's window if its carbon can also become graphite with no barrier. At 375 °C rev-vdW-DF2 favours solid MoC after Mo(PhEt)2, by 0.31 eV an atom; and MoO2 after H2O, by 0.38 eV an atom. The model keeps such atoms on top, for another dose to remove, so a real film may be less pure, or that solid. In the model all sites are alike, and each fragment and top has the best place that was found, so on this face every site can act as the step's edge, and the terraces have no paths of their own. As the precursor lands, a ligand already lets go of much of its hold on the metal, so its binding includes that, and its first barriers aren't those of the whole molecule. Whether a search finds such a form is partly chance, and can make similar precursors' binding differ by over 2 eV. The precursor's carbon has no sink in the model's main runs, so any that stays shuts the face, and limits the growth by assumption. A lack of deposition by the precursor alone, or a window's upper end, is therefore no sign that it's stable. In the other limit, if its carbon can also become graphite with no barrier, which may be too easy, the precursor alone first goes on depositing at 175 °C in rev-vdW-DF2. Growth counts as self-limited at 325 to 350 °C in RPBE, though it's unlimited at a lower temperature. Only thresholds tell the two apart, so it may still rise in step with the dose. Near or below the simulated amounts of C* and O*, DFT's layers rebuild the face or react, so their saturation is unsure, and a real face may go on reacting.", "r²SCAN+rVV10": 50.0, "RPBE": 0.0}, {"member": "HCOOH", "note": "With shared crowding, 0 K. The precursor's own deposition leaves 0 K of rev-vdW-DF2's window if its carbon can also become graphite with no barrier. At 375 °C rev-vdW-DF2 favours solid MoC after Mo(PhEt)2, by 0.31 eV an atom; and MoO2 after HCOOH, by 0.59 eV an atom. The model keeps such atoms on top, for another dose to remove, so a real film may be less pure, or that solid. In the model all sites are alike, and each fragment and top has the best place that was found, so on this face every site can act as the step's edge, and the terraces have no paths of their own. As the precursor lands, a ligand already lets go of much of its hold on the metal, so its binding includes that, and its first barriers aren't those of the whole molecule. Whether a search finds such a form is partly chance, and can make similar precursors' binding differ by over 2 eV. The precursor's carbon has no sink in the model's main runs, so any that stays shuts the face, and limits the growth by assumption. A lack of deposition by the precursor alone, or a window's upper end, is therefore no sign that it's stable. In the other limit, if its carbon can also become graphite with no barrier, which may be too easy, the precursor alone first goes on depositing at 175 °C in rev-vdW-DF2. At 350 °C in optB88-vdW, where no growth is given, Mo starts to deposit within 200 more cycles, though perhaps not as the pure film. A functional was run so long at one temperature at most, so growth may start late at others too. Near or below the simulated amounts of C* and O*, DFT's layers rebuild the face or react, so their saturation is unsure, and a real face may go on reacting.", "r²SCAN+rVV10": 50.0, "optB88-vdW": 0.0, "RPBE": 0.0}, {"member": "N2H4", "note": "In the model all sites are alike, and each fragment and top has the best place that was found, so on this face every site can act as the step's edge, and the terraces have no paths of their own. As the precursor lands, a ligand already lets go of much of its hold on the metal, so its binding includes that, and its first barriers aren't those of the whole molecule. Whether a search finds such a form is partly chance, and can make similar precursors' binding differ by over 2 eV. The precursor's carbon has no sink in the model's main runs, so any that stays shuts the face, and limits the growth by assumption. A lack of deposition by the precursor alone, or a window's upper end, is therefore no sign that it's stable. In the other limit, if its carbon can also become graphite with no barrier, which may be too easy, the precursor alone first goes on depositing at 175 °C in rev-vdW-DF2. Near or below the simulated amounts of C* and N*, DFT's layers rebuild the face or react, so their saturation is unsure, and a real face may go on reacting.", "rev-vdW-DF2": 0.0, "r²SCAN+rVV10": 0.0, "optB88-vdW": 0.0, "RPBE": 0.0}, {"member": "NH3", "note": "In the model all sites are alike, and each fragment and top has the best place that was found, so on this face every site can act as the step's edge, and the terraces have no paths of their own. As the precursor lands, a ligand already lets go of much of its hold on the metal, so its binding includes that, and its first barriers aren't those of the whole molecule. Whether a search finds such a form is partly chance, and can make similar precursors' binding differ by over 2 eV. The precursor's carbon has no sink in the model's main runs, so any that stays shuts the face, and limits the growth by assumption. A lack of deposition by the precursor alone, or a window's upper end, is therefore no sign that it's stable. In the other limit, if its carbon can also become graphite with no barrier, which may be too easy, the precursor alone first goes on depositing at 175 °C in rev-vdW-DF2. Growth counts as self-limited at 525 °C in RPBE, though it's unlimited at a lower temperature. Only thresholds tell the two apart, so it may still rise in step with the dose. Near or below the simulated amounts of C* and N*, DFT's layers rebuild the face or react, so their saturation is unsure, and a real face may go on reacting.", "rev-vdW-DF2": 0.0, "r²SCAN+rVV10": 0.0, "optB88-vdW": 0.0, "RPBE": 0.0}, {"member": "O2", "note": "With shared crowding, 0 K. The precursor's own deposition leaves 0 K of rev-vdW-DF2's window if its carbon can also become graphite with no barrier. At 375 °C rev-vdW-DF2 favours solid MoC after Mo(PhEt)2, by 0.30 eV an atom; and MoO2 after O2, by 1.53 eV an atom. The model keeps such atoms on top, for another dose to remove, so a real film may be less pure, or that solid. With O2 or O3 alone, all 12 checked published processes of Co, Cu, Ni and W gave oxides, which can't grow in these cycles, so the growth of metallic Mo is probably false. In the model all sites are alike, and each fragment and top has the best place that was found, so on this face every site can act as the step's edge, and the terraces have no paths of their own. As the precursor lands, a ligand already lets go of much of its hold on the metal, so its binding includes that, and its first barriers aren't those of the whole molecule. Whether a search finds such a form is partly chance, and can make similar precursors' binding differ by over 2 eV. The precursor's carbon has no sink in the model's main runs, so any that stays shuts the face, and limits the growth by assumption. A lack of deposition by the precursor alone, or a window's upper end, is therefore no sign that it's stable. In the other limit, if its carbon can also become graphite with no barrier, which may be too easy, the precursor alone first goes on depositing at 175 °C in rev-vdW-DF2. MoO3 leaves as fast as its vapour pressure in the model allows at 300 to 375 °C in RPBE. That rate is an upper bound, and the pressure can be several powers of ten off, so any etching, onset or end of growth there is unsure. Growth counts as self-limited at 500 to 525 °C in RPBE, though it's unlimited at a lower temperature. Only thresholds tell the two apart, so it may still rise in step with the dose. Up to 400 °C the film is etched as MoO3 in only some functionals (375 °C in RPBE), so that may be their error. At 375 °C that gas's vapour pressure is about 1e-15 Pa in rev-vdW-DF2, 1e-18 Pa in r²SCAN+rVV10, 1e-16 Pa in optB88-vdW and 1e-4 Pa in RPBE. Near or below the simulated amounts of C* and O*, DFT's layers rebuild the face or react, so their saturation is unsure, and a real face may go on reacting.", "r²SCAN+rVV10": 0.0, "optB88-vdW": 0.0, "RPBE": 0.0}, {"member": "O2 and then H2", "note": "With shared crowding, 0 K. The precursor's own deposition leaves 0 K of rev-vdW-DF2's window if its carbon can also become graphite with no barrier. At 375 °C rev-vdW-DF2 favours solid MoC after Mo(PhEt)2, by 0.30 eV an atom; and MoO2 after O2, by 1.53 eV an atom; and MoO2 after H2, by 0.40 eV an atom. The model keeps such atoms on top, for another dose to remove, so a real film may be less pure, or that solid. In the model all sites are alike, and each fragment and top has the best place that was found, so on this face every site can act as the step's edge, and the terraces have no paths of their own. As the precursor lands, a ligand already lets go of much of its hold on the metal, so its binding includes that, and its first barriers aren't those of the whole molecule. Whether a search finds such a form is partly chance, and can make similar precursors' binding differ by over 2 eV. The precursor's carbon has no sink in the model's main runs, so any that stays shuts the face, and limits the growth by assumption. A lack of deposition by the precursor alone, or a window's upper end, is therefore no sign that it's stable. In the other limit, if its carbon can also become graphite with no barrier, which may be too easy, the precursor alone first goes on depositing at 175 °C in rev-vdW-DF2. MoO3 leaves as fast as its vapour pressure in the model allows at 300 to 375 °C in RPBE. That rate is an upper bound, and the pressure can be several powers of ten off, so any etching, onset or end of growth there is unsure. Near or below the simulated amounts of C* and O*, DFT's layers rebuild the face or react, so their saturation is unsure, and a real face may go on reacting.", "optB88-vdW": 0.0, "RPBE": 0.0}, {"member": "O3", "note": "With shared crowding, 0 K. The precursor's own deposition leaves 0 K of rev-vdW-DF2's window if its carbon can also become graphite with no barrier. At 375 °C rev-vdW-DF2 favours solid MoC after Mo(PhEt)2, by 0.30 eV an atom; and MoO2 after O3, by 1.68 eV an atom. The model keeps such atoms on top, for another dose to remove, so a real film may be less pure, or that solid. With O2 or O3 alone, all 12 checked published processes of Co, Cu, Ni and W gave oxides, which can't grow in these cycles, so the growth of metallic Mo is probably false. In the model all sites are alike, and each fragment and top has the best place that was found, so on this face every site can act as the step's edge, and the terraces have no paths of their own. As the precursor lands, a ligand already lets go of much of its hold on the metal, so its binding includes that, and its first barriers aren't those of the whole molecule. Whether a search finds such a form is partly chance, and can make similar precursors' binding differ by over 2 eV. The precursor's carbon has no sink in the model's main runs, so any that stays shuts the face, and limits the growth by assumption. A lack of deposition by the precursor alone, or a window's upper end, is therefore no sign that it's stable. In the other limit, if its carbon can also become graphite with no barrier, which may be too easy, the precursor alone first goes on depositing at 175 °C in rev-vdW-DF2. MoO3 leaves as fast as its vapour pressure in the model allows at 300 to 375 °C in RPBE. That rate is an upper bound, and the pressure can be several powers of ten off, so any etching, onset or end of growth there is unsure. Growth counts as self-limited at 500 to 525 °C in RPBE, though it's unlimited at a lower temperature. Only thresholds tell the two apart, so it may still rise in step with the dose. Up to 400 °C the film is etched as MoO3 in only some functionals (375 °C in RPBE), so that may be their error. At 375 °C that gas's vapour pressure is about 1e-15 Pa in rev-vdW-DF2, 1e-18 Pa in r²SCAN+rVV10, 1e-16 Pa in optB88-vdW and 1e-4 Pa in RPBE. Near or below the simulated amounts of C* and O*, DFT's layers rebuild the face or react, so their saturation is unsure, and a real face may go on reacting.", "r²SCAN+rVV10": 0.0, "optB88-vdW": 0.0, "RPBE": 0.0}, {"member": "O3 and then H2", "note": "With shared crowding, 0 K. The precursor's own deposition leaves 0 K of rev-vdW-DF2's window if its carbon can also become graphite with no barrier. At 375 °C rev-vdW-DF2 favours solid MoC after Mo(PhEt)2, by 0.30 eV an atom; and MoO2 after O3, by 1.68 eV an atom; and MoO2 after H2, by 0.40 eV an atom. The model keeps such atoms on top, for another dose to remove, so a real film may be less pure, or that solid. In the model all sites are alike, and each fragment and top has the best place that was found, so on this face every site can act as the step's edge, and the terraces have no paths of their own. As the precursor lands, a ligand already lets go of much of its hold on the metal, so its binding includes that, and its first barriers aren't those of the whole molecule. Whether a search finds such a form is partly chance, and can make similar precursors' binding differ by over 2 eV. The precursor's carbon has no sink in the model's main runs, so any that stays shuts the face, and limits the growth by assumption. A lack of deposition by the precursor alone, or a window's upper end, is therefore no sign that it's stable. In the other limit, if its carbon can also become graphite with no barrier, which may be too easy, the precursor alone first goes on depositing at 175 °C in rev-vdW-DF2. MoO3 leaves as fast as its vapour pressure in the model allows at 300 to 375 °C in RPBE. That rate is an upper bound, and the pressure can be several powers of ten off, so any etching, onset or end of growth there is unsure. Near or below the simulated amounts of C* and O*, DFT's layers rebuild the face or react, so their saturation is unsure, and a real face may go on reacting.", "optB88-vdW": 0.0, "RPBE": 0.0}]}]}